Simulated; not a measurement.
{"formula": "Ti5Pt3O", "space_group": "P6_3/mcm", "property": "plasma frequency and Fermi velocity", "method": {"name": "r²SCAN", "program": "The DFT code and BoltzTraP2 26.3.1", "known_error": "In our tests on 28 metals, its plasma frequencies missed the measured ones by 13% in the median and were mostly too high, most of all in the magnets Fe and FeSn, at 1.7 and 2.6 times the measured."}, "notes": ["BoltzTraP2 interpolated the bands from 3078 irreducible k-points. The sums over the Fermi surface are at 300 K, without spin–orbit coupling. The plasma frequency is Drude's, unscreened. All electrons are taken to have one mean free path λ, which isn't calculated. Correlations that make electrons heavier are left out."], "values": {"plasma_frequency_eV": 2.69, "rms_fermi_velocity_1e5_m_per_s": 2.18, "resistivity_times_mean_free_path_1e-16_ohm_m2": 16.4, "lowest_plasma_frequency_eV": 2.13, "highest_plasma_frequency_eV": 3.55, "resistivity_times_mean_free_path_along_best_axis_1e-16_ohm_m2": 10.1, "resistivity_times_mean_free_path_along_worst_axis_1e-16_ohm_m2": 23.9}, "structure": {"cell": {"a": 7.748, "c": 4.986}, "sites": [["Ti", "4d", "1/3", "2/3", 0], ["Ti", "6g", 0.2322, 0, 0.25], ["Pt", "6g", 0.596, 0, 0.25], ["O", "2b", 0, 0, 0]], "relaxed_in": "r²SCAN", "starting_structure": "a guess, made by putting other elements into another crystal's structure, and relaxing or resizing it with learned potentials"}, "ground_state": {"method": "r²SCAN", "program": "dft", "energy_above_hull_meV_per_atom": 0, "magnetic_order": "none"}, "notes_on_the_results": {"notes": ["The plasma frequency is 2.13 eV in the ab plane and 3.55 along c, with a root mean square of 2.69. On their own k-mesh, these sums have 0.84 states per eV and atom at the Fermi level.", "The resistivity times λ is 23.9 × 10⁻¹⁶ Ω m² in the ab plane and 10.1 along c, with a harmonic mean of 16.4."]}, "run_times": {"this_property": ["r²SCAN single point with band energies, 15 runs (18 atoms, 200 k-points): from 12 s (bands at 42 k-points) to 75 s (bands at 770 k-points) on 16 vCPUs, summing to 9.9 min.", "BoltzTraP2, band interpolation and Boltzmann transport, 6 runs (18 atoms, 11 bands): from 3 s (42 irreducible k-points) to 81 s (3,078 irreducible k-points) on 4 vCPUs (AMD EPYC), summing to 1.8 min.", "Together these used 2.8 vCPU-hours."]}}